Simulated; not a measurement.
{"material": "F-43m BN(110) on P6₃/mmc LiO(10-12)", "family": "junctions of semiconductors and insulators", "design": {"substrate": "LiO", "film": "BN F-43m", "fit": 1}, "method": "One abrupt interface between two stoichiometric slabs in vacuum, at 0 K, with the film strained to the substrate. Indices are on the axes of each space group's standard setting. Each crystal was relaxed beforehand in r²SCAN+rVV10 in VASP. The learned potential PET-MAD ranked its faces and endings, and with D3 chose the arrangement, and but for magnetic metals and some other magnets set the film's thinning and inner displacements and each slab's far face, which DFT holds as they are. r²SCAN+rVV10 in our DFT code (PAW, 480 eV, dipole correction) relaxed up to 6 Å on each side of the interface, and the same atoms of each slab alone, for up to three pairs of endings. The values are those of the pair with the highest work of separation less the cost of its two cuts, which is the potential's less what the bare slabs gain in DFT. Band edges are those of the unstrained bulk crystals in HSE06, plus any spin–orbit shift from r²SCAN in VASP, lined up by the atoms' potentials in each slab's middle, and followed to the interface along any field there.", "check_against_measurements": {"summary": "The valence offsets were compared with published measurements on 103 pairs, whatever face was measured, and the conduction offsets on 40, many of them derived from measured gaps. They were 0.91 and 0.93 eV off (root mean square). Half of the valence offsets were within 0.38 eV, but 19 missed by over 1 eV, and the worst by 3.9 eV. Sorted afterwards, those with a face that is said to be made neutral by a partly filled plane, or with a warning of a field, did no better than predicting no change, and those with a gap of over 6 eV were about 1.2 eV off. The work and the dipole are unchecked. About a fifth of the library was added after this comparison: most of its magnets, ordered alloys and semimetals, every crystal of over 24 atoms, and those with Pr, Nd or a noble gas.", "properties": {"valence offset": {"bar": "missed, with a mean error in a change of 0.92 eV, against a bar of 0.35 and 1.76 for predicting no change", "least_change_taken_as_resolved": "0.95 eV"}, "conduction offset": {"bar": "missed, with a mean error in a change of 0.70 eV, against a bar of 0.35 and 1.42 for predicting no change", "least_change_taken_as_resolved": "0.95 eV"}}}, "known_limit": "Our DFT code often warns that a k-mesh, which is shifted off Γ, lacks the crystal's symmetry. For 107 bulk crystals with that warning, the HSE06 gaps were within 0.1 eV of VASP's. Its effect on the slabs is untested.", "warnings": ["Nothing tests how far the two crystals would react in time, or whether this interface could be grown. Other faces, endings or oxygen contents can give very different values."], "caution": "Some of these results are doubtful; see the notes after them.", "substrate": {"formula": "LiO", "space_group": "P6_3/mmc", "lattice_lengths_A": [3.1, 3.1, 7.562], "face": "(10-12)", "cells_in_the_ending": 1, "outer_planes_before_relaxing": "O, LiO at 0.6 Å, Li₂O at 0.8 Å, Li at 1.2 Å", "on_the_relaxed_bare_face": "each element's outermost atom lies at a depth of 0.0 Å for O and 0.2 Å for Li", "hse06_gap_eV": 4.36, "r2scan_rvv10_gap_without_spin_orbit_coupling_eV": 2.72, "spin_orbit_coupling_included": false, "bare_ionisation_energy_eV": 6.3, "bare_electron_affinity_eV": 1.94}, "film": {"formula": "BN", "space_group": "F-43m", "lattice_lengths_A": [3.611, 3.611, 3.611], "face": "(110)", "cells_in_the_ending": 1, "outer_planes_before_relaxing": "BN, BN at 1.3 Å, BN at 2.6 Å", "on_the_relaxed_bare_face": "each element's outermost atom lies at a depth of 0.0 Å for N and 0.2 Å for B", "note": "The lattice lengths are the unstrained crystal's, and the bare levels the strained film's.", "hse06_gap_eV": 5.79, "r2scan_rvv10_gap_without_spin_orbit_coupling_eV": 4.96, "spin_orbit_coupling_included": false, "bare_ionisation_energy_eV": 8.02, "bare_electron_affinity_eV": 2.23}, "fit": "6 cells of BN(110) on 2 of LiO(10-12), with [1-1-1] along [1-210], in 57.5 Å² and 260 atoms; the film is strained by +4.9% and −0.8% in the plane and −0.4% along its normal", "values": {"valence_offset_eV": -0.39, "conduction_offset_eV": 1.05, "work_of_separation_J_per_m2": 1.38, "shortest_distance_across_A": 1.49, "interface_dipole_eV": 1.33, "alignment": "straddling (type I), with the lower conduction edge in LiO and the higher valence edge in LiO"}, "standard_errors": {}, "definitions": {"valence_offset_eV": "The film's valence edge less the substrate's.", "conduction_offset_eV": "The film's conduction edge less the substrate's.", "work_of_separation_J_per_m2": "The energy to part the interface into two relaxed slabs, with the film still strained.", "shortest_distance_across_A": "The shortest distance between an atom of the substrate and one of the film.", "interface_dipole_eV": "How far joining raises the film's levels against the substrate's, from where a common vacuum level puts them."}, "search": ["the learned potential PET-MAD, with D3's dispersion, relaxed 32 placings of 2 pairs of endings, and has a work of separation of 1.54 J/m² for this one", "LiO ends, before relaxing and in one cell of its face, in O, LiO at 0.6 Å, Li₂O at 0.8 Å, Li at 1.2 Å", "BN ends, before relaxing and in one cell of its face, in BN, BN at 1.3 Å, BN at 2.6 Å"], "other_endings": ["in the same DFT with LiO ending in LiO, Li at 0.4 Å, O at 1.2 Å, O at 1.7 Å (the cut goes through a plane of Li₂O₂, and leaves it partly filled, with LiO), which ranks 0.30 J/m² behind: valence offset −0.06 eV, conduction offset +1.37 eV, dipole +2.52 eV and work of separation 1.11 J/m², with a bare ionisation energy of 5.43 eV for LiO and B–O nearest across (its joined cell's furthest atom, of Li, moved 1.83 Å; less sure, for a rearranged joined cell and a rearranged bare slab)"], "bonding": "shortest distance across 1.49 Å (B–O, the film's atom first); contacts within 1.17 times their covalent radii and 0.7 Å of both atoms' shortest: B–O 3.5 per nm² at 1.49–1.57 Å, N–Li 7.0 per nm² at 2.01–2.12 Å", "structure": {"cell_A": [[6.201, 0.0, 0.0], [0.0, 9.275, 0.0], [0.0, 0.0, 44.8]], "symbols": "O Li O Li Li O Li O O Li O Li Li O Li O O Li O Li Li O Li O O Li O Li Li O Li O O Li O Li Li O Li O O Li O Li Li O Li O O Li O Li Li O Li O O Li O Li Li O Li O O Li O Li Li O Li O O Li O Li Li O Li O O Li O Li Li O Li O O Li O Li Li O Li O O Li O Li Li O Li O O Li O Li Li O Li O O Li O Li Li O Li O O Li O Li Li O Li O B N B N B N B N B N B N B N B N B N B N B N B N B N B N B N B N B N B N B N B N B N B N B N B N B N B N B N B N B N B N B N B N B N B N B N B N B N B N B N B N B N B N B N B N B N B N B N B N B N B N B N B N B N B N B N B N B N B N B N B N B N B N B N B N B N B N", "substrate_atoms": 128, "positions_from_the_learned_potential_A": [[3.1, 1.16, 7.0], [1.56, 5.27, 7.22], [0.01, 6.24, 7.48], [1.54, 7.88, 7.64], [3.1, 2.79, 7.92], [3.1, 9.12, 7.76], [1.55, 0.95, 7.88], [0.01, 4.9, 8.26], [1.55, 2.67, 9.08], [3.1, 6.64, 9.39], [1.55, 7.76, 9.73], [3.1, 9.22, 9.76], [1.55, 4.55, 9.85], [1.55, 1.39, 9.9], [0.0, 2.48, 10.25], [1.55, 6.49, 10.58], [3.1, 4.19, 11.2], [1.55, 8.2, 11.62], [0.0, 0.07, 11.91], [1.55, 1.5, 11.99], [3.1, 6.14, 11.99], [3.1, 2.93, 12.07], [1.55, 4.08, 12.35], [0.0, 8.09, 12.8], [1.55, 5.74, 13.36], [3.1, 0.48, 13.81], [1.55, 1.62, 14.09], [3.1, 3.06, 14.18], [1.55, 7.69, 14.18], [1.55, 4.49, 14.26], [0.0, 5.63, 14.54], [1.55, 0.37, 14.99], [3.1, 7.3, 15.55], [1.55, 2.03, 16.0], [0.0, 3.18, 16.28], [1.55, 4.61, 16.36], [3.1, 9.25, 16.36], [3.1, 6.04, 16.45], [1.55, 7.19, 16.73], [0.0, 1.92, 17.17], [1.55, 8.85, 17.74], [3.1, 3.59, 18.19], [1.55, 4.73, 18.47], [3.1, 6.17, 18.55], [1.55, 1.53, 18.55], [1.55, 7.6, 18.63], [0.0, 8.74, 18.92], [1.53, 3.5, 19.37], [3.12, 1.16, 19.9], [1.51, 5.19, 20.33], [0.01, 6.31, 20.68], [1.55, 7.74, 20.73], [3.05, 3.12, 20.72], [3.14, 9.16, 20.76], [1.59, 0.93, 20.99], [6.2, 5.16, 21.68], [1.44, 2.87, 22.1], [3.03, 6.77, 22.53], [1.48, 7.71, 22.72], [0.25, 9.19, 22.71], [1.56, 4.68, 22.68], [1.39, 1.49, 22.69], [6.17, 2.45, 23.36], [2.14, 8.4, 23.85], [0.0, 1.16, 7.0], [4.66, 5.27, 7.22], [3.11, 6.24, 7.48], [4.64, 7.88, 7.64], [0.0, 2.79, 7.92], [6.2, 9.12, 7.76], [4.65, 0.95, 7.88], [3.11, 4.9, 8.26], [4.66, 2.67, 9.08], [0.0, 6.64, 9.39], [4.65, 7.76, 9.73], [6.2, 9.22, 9.76], [4.65, 4.55, 9.85], [4.65, 1.39, 9.9], [3.1, 2.48, 10.25], [4.65, 6.49, 10.58], [0.0, 4.19, 11.2], [4.65, 8.2, 11.62], [3.1, 0.07, 11.91], [4.65, 1.5, 11.99], [6.2, 6.14, 11.99], [6.2, 2.93, 12.07], [4.65, 4.08, 12.35], [3.1, 8.09, 12.8], [4.65, 5.74, 13.36], [6.2, 0.48, 13.81], [4.65, 1.62, 14.09], [6.2, 3.06, 14.18], [4.65, 7.69, 14.18], [4.65, 4.49, 14.26], [3.1, 5.63, 14.54], [4.65, 0.37, 14.99], [6.2, 7.3, 15.55], [4.65, 2.03, 16.0], [3.1, 3.18, 16.28], [4.65, 4.61, 16.36], [6.2, 9.25, 16.36], [6.2, 6.04, 16.45], [4.65, 7.19, 16.73], [3.1, 1.92, 17.17], [4.65, 8.85, 17.74], [6.2, 3.59, 18.19], [4.65, 4.73, 18.47], [6.2, 6.17, 18.55], [4.65, 1.53, 18.55], [4.65, 7.6, 18.63], [3.1, 8.74, 18.92], [4.65, 3.51, 19.39], [6.18, 1.15, 19.94], [4.68, 5.19, 20.37], [3.1, 6.28, 20.64], [4.7, 7.7, 20.77], [6.18, 3.09, 20.77], [6.18, 9.15, 20.77], [4.63, 1.05, 21.12], [3.06, 5.06, 21.54], [4.56, 2.76, 22.14], [0.01, 6.78, 23.27], [4.62, 7.67, 22.86], [3.66, 9.18, 23.33], [4.57, 4.67, 22.82], [4.61, 1.55, 23.05], [2.91, 2.26, 23.22], [4.48, 6.43, 23.7], [3.81, 1.43, 37.59], [4.46, 0.12, 37.8], [3.91, 8.55, 36.62], [2.38, 8.57, 36.6], [1.85, 7.77, 35.27], [4.43, 0.04, 35.29], [3.92, 8.55, 34.03], [2.37, 8.55, 34.03], [3.92, 1.59, 32.76], [4.43, 0.04, 32.76], [3.92, 8.55, 31.48], [2.37, 8.55, 31.48], [1.85, 7.78, 30.21], [4.43, 0.04, 30.21], [3.92, 8.55, 28.94], [2.37, 8.55, 28.94], [1.84, 7.78, 27.66], [4.43, 0.04, 27.69], [3.88, 8.52, 26.38], [2.36, 8.56, 26.37], [1.76, 7.69, 25.09], [4.45, 0.13, 25.2], [3.81, 6.07, 37.59], [4.46, 4.76, 37.8], [3.91, 3.91, 36.62], [2.38, 3.94, 36.6], [1.85, 3.14, 35.27], [4.43, 4.68, 35.29], [3.92, 3.91, 34.03], [2.37, 3.91, 34.03], [3.92, 6.23, 32.76], [4.43, 4.68, 32.76], [3.92, 3.91, 31.48], [2.37, 3.91, 31.48], [1.85, 3.14, 30.21], [4.43, 4.68, 30.21], [3.92, 3.91, 28.94], [2.37, 3.91, 28.94], [1.86, 3.14, 27.71], [4.43, 4.68, 27.68], [3.93, 3.92, 26.38], [2.39, 3.95, 26.39], [1.78, 3.0, 25.45], [4.46, 4.69, 25.15], [5.87, 9.16, 37.59], [0.32, 7.85, 37.8], [5.98, 7.0, 36.62], [4.44, 7.03, 36.6], [3.91, 6.23, 35.27], [0.3, 7.77, 35.29], [5.98, 7.01, 34.03], [4.43, 7.0, 34.03], [5.98, 0.05, 32.76], [0.3, 7.77, 32.76], [5.98, 7.01, 31.48], [4.43, 7.0, 31.48], [3.92, 6.23, 30.21], [0.3, 7.77, 30.21], [5.98, 7.01, 28.94], [4.43, 7.0, 28.94], [3.91, 6.24, 27.66], [0.29, 7.78, 27.69], [5.94, 7.02, 26.37], [4.41, 7.01, 26.37], [3.85, 6.15, 25.09], [0.25, 7.83, 25.2], [5.87, 4.52, 37.59], [0.32, 3.21, 37.8], [5.98, 2.37, 36.62], [4.44, 2.39, 36.6], [3.91, 1.59, 35.27], [0.3, 3.14, 35.29], [5.98, 2.37, 34.03], [4.43, 2.36, 34.03], [5.98, 4.69, 32.76], [0.3, 3.14, 32.76], [5.98, 2.37, 31.48], [4.43, 2.36, 31.48], [3.92, 1.59, 30.21], [0.3, 3.14, 30.21], [5.98, 2.37, 28.94], [4.43, 2.36, 28.94], [3.92, 1.58, 27.71], [0.3, 3.13, 27.68], [6.0, 2.35, 26.4], [4.47, 2.39, 26.4], [3.85, 1.46, 25.42], [0.36, 3.21, 25.16], [1.74, 7.62, 37.59], [2.39, 6.31, 37.8], [1.85, 5.46, 36.62], [0.31, 5.48, 36.6], [5.98, 4.68, 35.27], [2.36, 6.23, 35.29], [1.85, 5.46, 34.03], [0.3, 5.46, 34.03], [1.85, 7.78, 32.76], [2.37, 6.23, 32.76], [1.85, 5.46, 31.48], [0.3, 5.46, 31.48], [5.98, 4.69, 30.21], [2.37, 6.23, 30.21], [1.85, 5.46, 28.94], [0.3, 5.46, 28.94], [5.98, 4.7, 27.7], [2.36, 6.24, 27.67], [1.85, 5.5, 26.34], [0.3, 5.48, 26.38], [5.88, 4.52, 25.42], [2.34, 6.24, 25.12], [1.74, 2.98, 37.59], [2.39, 1.67, 37.8], [1.85, 0.82, 36.62], [0.31, 0.84, 36.6], [5.98, 0.04, 35.27], [2.36, 1.59, 35.29], [1.85, 0.82, 34.03], [0.3, 0.82, 34.03], [1.85, 3.14, 32.76], [2.37, 1.59, 32.76], [1.85, 0.82, 31.48], [0.3, 0.82, 31.48], [5.98, 0.05, 30.21], [2.37, 1.59, 30.21], [1.85, 0.82, 28.94], [0.3, 0.82, 28.94], [5.98, 0.03, 27.71], [2.37, 1.58, 27.68], [1.86, 0.79, 26.37], [0.32, 0.84, 26.37], [5.86, 9.14, 25.41], [2.44, 1.71, 25.21]], "relaxed_positions_A": [[3.1, 1.16, 7.0], [1.56, 5.27, 7.22], [0.01, 6.24, 7.48], [1.54, 7.88, 7.64], [3.1, 2.79, 7.92], [3.1, 9.12, 7.76], [1.55, 0.95, 7.88], [0.01, 4.9, 8.26], [1.55, 2.67, 9.08], [3.1, 6.64, 9.39], [1.55, 7.76, 9.73], [3.1, 9.22, 9.76], [1.55, 4.55, 9.85], [1.55, 1.39, 9.9], [0.0, 2.48, 10.25], [1.55, 6.49, 10.58], [3.1, 4.19, 11.2], [1.55, 8.2, 11.62], [0.0, 0.07, 11.91], [1.55, 1.5, 11.99], [3.1, 6.14, 11.99], [3.1, 2.93, 12.07], [1.55, 4.08, 12.35], [0.0, 8.09, 12.8], [1.55, 5.74, 13.36], [3.1, 0.48, 13.81], [1.55, 1.62, 14.09], [3.1, 3.06, 14.18], [1.55, 7.69, 14.18], [1.55, 4.49, 14.26], [0.0, 5.63, 14.54], [1.55, 0.37, 14.99], [3.1, 7.3, 15.55], [1.55, 2.03, 16.0], [0.0, 3.18, 16.28], [1.55, 4.61, 16.36], [3.1, 9.25, 16.36], [3.1, 6.04, 16.45], [1.55, 7.19, 16.73], [0.0, 1.92, 17.17], [1.55, 8.85, 17.74], [3.1, 3.59, 18.19], [1.55, 4.73, 18.47], [3.1, 6.17, 18.55], [1.55, 1.53, 18.55], [1.55, 7.6, 18.63], [0.0, 8.74, 18.92], [1.54, 3.5, 19.37], [3.12, 1.15, 19.93], [1.51, 5.18, 20.34], [0.02, 6.3, 20.7], [1.54, 7.71, 20.76], [3.05, 3.11, 20.74], [3.14, 9.15, 20.79], [1.59, 0.91, 21.0], [6.2, 5.14, 21.68], [1.43, 2.87, 22.17], [3.05, 6.75, 22.53], [1.48, 7.67, 22.77], [0.26, 9.15, 22.74], [1.55, 4.7, 22.72], [1.35, 1.47, 22.71], [6.17, 2.45, 23.42], [2.14, 8.38, 23.9], [0.0, 1.16, 7.0], [4.66, 5.27, 7.22], [3.11, 6.24, 7.48], [4.64, 7.88, 7.64], [0.0, 2.79, 7.92], [6.2, 9.12, 7.76], [4.65, 0.95, 7.88], [3.11, 4.9, 8.26], [4.66, 2.67, 9.08], [0.0, 6.64, 9.39], [4.65, 7.76, 9.73], [6.2, 9.22, 9.76], [4.65, 4.55, 9.85], [4.65, 1.39, 9.9], [3.1, 2.48, 10.25], [4.65, 6.49, 10.58], [0.0, 4.19, 11.2], [4.65, 8.2, 11.62], [3.1, 0.07, 11.91], [4.65, 1.5, 11.99], [6.2, 6.14, 11.99], [6.2, 2.93, 12.07], [4.65, 4.08, 12.35], [3.1, 8.09, 12.8], [4.65, 5.74, 13.36], [6.2, 0.48, 13.81], [4.65, 1.62, 14.09], [6.2, 3.06, 14.18], [4.65, 7.69, 14.18], [4.65, 4.49, 14.26], [3.1, 5.63, 14.54], [4.65, 0.37, 14.99], [6.2, 7.3, 15.55], [4.65, 2.03, 16.0], [3.1, 3.18, 16.28], [4.65, 4.61, 16.36], [6.2, 9.25, 16.36], [6.2, 6.04, 16.45], [4.65, 7.19, 16.73], [3.1, 1.92, 17.17], [4.65, 8.85, 17.74], [6.2, 3.59, 18.19], [4.65, 4.73, 18.47], [6.2, 6.17, 18.55], [4.65, 1.53, 18.55], [4.65, 7.6, 18.63], [3.1, 8.74, 18.92], [4.65, 3.51, 19.39], [6.18, 1.14, 19.97], [4.68, 5.18, 20.39], [3.1, 6.27, 20.66], [4.72, 7.68, 20.79], [6.2, 3.1, 20.8], [6.17, 9.13, 20.79], [4.63, 1.05, 21.16], [3.06, 5.04, 21.56], [4.55, 2.73, 22.21], [0.03, 6.82, 23.45], [4.64, 7.64, 22.9], [3.7, 9.13, 23.41], [4.57, 4.65, 22.84], [4.6, 1.54, 23.14], [2.88, 2.22, 23.26], [4.49, 6.4, 23.76], [3.81, 1.42, 37.67], [4.46, 0.11, 37.88], [3.92, 8.54, 36.69], [2.38, 8.56, 36.68], [1.85, 7.77, 35.35], [4.43, 0.04, 35.36], [3.92, 8.54, 34.1], [2.37, 8.54, 34.1], [3.92, 1.59, 32.83], [4.44, 0.04, 32.83], [3.92, 8.54, 31.56], [2.37, 8.54, 31.56], [1.85, 7.77, 30.29], [4.44, 0.04, 30.29], [3.92, 8.54, 29.01], [2.37, 8.54, 29.01], [1.84, 7.76, 27.73], [4.43, 0.03, 27.76], [3.88, 8.5, 26.44], [2.36, 8.55, 26.43], [1.77, 7.69, 25.16], [4.45, 0.12, 25.28], [3.81, 6.06, 37.67], [4.46, 4.75, 37.88], [3.92, 3.9, 36.69], [2.38, 3.93, 36.68], [1.85, 3.13, 35.35], [4.43, 4.67, 35.36], [3.92, 3.91, 34.1], [2.37, 3.9, 34.1], [3.92, 6.22, 32.83], [4.44, 4.67, 32.83], [3.92, 3.91, 31.56], [2.37, 3.9, 31.56], [1.85, 3.13, 30.29], [4.44, 4.67, 30.29], [3.92, 3.91, 29.01], [2.37, 3.9, 29.01], [1.86, 3.12, 27.78], [4.44, 4.67, 27.75], [3.92, 3.91, 26.45], [2.39, 3.94, 26.47], [1.78, 2.99, 25.51], [4.46, 4.67, 25.21], [5.88, 9.15, 37.67], [0.32, 7.84, 37.88], [5.98, 6.99, 36.69], [4.45, 7.02, 36.68], [3.92, 6.22, 35.35], [0.3, 7.77, 35.36], [5.99, 7.0, 34.1], [4.44, 6.99, 34.1], [5.99, 0.04, 32.83], [0.3, 7.77, 32.83], [5.99, 7.0, 31.56], [4.44, 6.99, 31.56], [3.92, 6.22, 30.29], [0.3, 7.77, 30.29], [5.99, 7.0, 29.01], [4.44, 6.99, 29.01], [3.91, 6.23, 27.72], [0.29, 7.76, 27.76], [5.95, 7.0, 26.43], [4.41, 6.99, 26.43], [3.85, 6.14, 25.16], [0.26, 7.82, 25.26], [5.88, 4.52, 37.67], [0.32, 3.21, 37.88], [5.98, 2.36, 36.69], [4.45, 2.38, 36.68], [3.92, 1.58, 35.35], [0.3, 3.13, 35.36], [5.99, 2.36, 34.1], [4.44, 2.36, 34.1], [5.99, 4.68, 32.83], [0.3, 3.13, 32.83], [5.99, 2.36, 31.56], [4.44, 2.36, 31.56], [3.92, 1.59, 30.29], [0.3, 3.13, 30.29], [5.99, 2.36, 29.01], [4.44, 2.36, 29.01], [3.92, 1.57, 27.78], [0.31, 3.12, 27.75], [5.99, 2.34, 26.46], [4.47, 2.38, 26.47], [3.86, 1.46, 25.47], [0.36, 3.2, 25.24], [1.74, 7.61, 37.67], [2.39, 6.3, 37.88], [1.85, 5.45, 36.69], [0.31, 5.47, 36.68], [5.98, 4.67, 35.35], [2.37, 6.22, 35.36], [1.85, 5.45, 34.1], [0.3, 5.45, 34.1], [1.85, 7.77, 32.83], [2.37, 6.22, 32.83], [1.85, 5.45, 31.56], [0.3, 5.45, 31.56], [5.99, 4.68, 30.29], [2.37, 6.22, 30.29], [1.85, 5.45, 29.01], [0.3, 5.45, 29.01], [5.98, 4.68, 27.77], [2.36, 6.22, 27.74], [1.85, 5.49, 26.4], [0.3, 5.47, 26.45], [5.88, 4.51, 25.48], [2.34, 6.22, 25.18], [1.74, 2.97, 37.67], [2.39, 1.66, 37.88], [1.85, 0.81, 36.69], [0.31, 0.84, 36.68], [5.98, 0.04, 35.35], [2.37, 1.58, 35.36], [1.85, 0.81, 34.1], [0.3, 0.81, 34.1], [1.85, 3.13, 32.83], [2.37, 1.58, 32.83], [1.85, 0.81, 31.56], [0.3, 0.81, 31.56], [5.99, 0.04, 30.29], [2.37, 1.58, 30.29], [1.85, 0.81, 29.01], [0.3, 0.81, 29.01], [5.98, 0.02, 27.78], [2.37, 1.57, 27.76], [1.85, 0.78, 26.43], [0.32, 0.83, 26.44], [5.86, 9.13, 25.48], [2.43, 1.7, 25.27]], "largest_force_eV_per_A": 0.159}, "notes_on_the_results": {"warnings": ["The joined cell has rearranged, moving an atom of O in LiO by 1.9 Å, and another search could end elsewhere."]}, "run_times": ["structure search with the learned potential PET-MAD and D3 (260 atoms): 926 s on 16 vCPUs (Intel Xeon).", "r²SCAN+rVV10 potentials and edges of a bulk crystal in our DFT code, 2 runs (2 to 8 atoms): 4 to 5 s each on 16 vCPUs (AMD EPYC).", "HSE06 band edges of a bulk crystal in our DFT code, 2 runs (2 to 8 atoms): 3 to 6 s each on 16 vCPUs (AMD EPYC).", "r²SCAN+rVV10 relaxation of a slab in our DFT code, 6 runs (128 to 260 atoms): 78 to 2,619 s each on 16 vCPUs (Intel Xeon).", "r²SCAN+rVV10 single point of a slab in our DFT code, 5 runs (128 to 260 atoms): 32 to 326 s each on 16 vCPUs (Intel Xeon)."]}